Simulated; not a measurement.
{"step": "cyclo[CCHCH(O)CH2CH2CH]* → cyclo[CCCH2CH2CH(O)CH]* + H*", "face": "W(110)", "method": "r²SCAN+rVV10 single points in two plane-wave PAW programs, our DFT code and VASP 6.6.1 (at 600 eV, mostly on its GW or hard potentials, with real-space projectors and from a rough start in RPBE), on a saddle and the minima on its two sides, as rev-vdW-DF2 made them from a learned potential's path. They share the slab of 64 atoms, the k-mesh and the smearing. Both values are without spin, so that they can be compared. rev-vdW-DF2 found no moment at the saddle, though r²SCAN may have a lower, magnetic state. The minima needn't be the lowest states of the reactants and products, and a star marks what is adsorbed. This tests the programs, and says nothing of the functional's own error.", "bonded": {"before": "O to 2 W; C to 1 W; C to 3 W; C to 2 W; H to 1 W", "top": "O to 2 W; C to 1 W; C to 3 W (×2); H to 1 W", "after": "O to 2 W; C to 1 W; C to 3 W (×2); H to 3 W"}, "top_above_the_minimum_before_it_eV": {"our DFT code": 0.292, "VASP": 0.288, "difference": "0.004 eV, 1.4% of their mean size"}, "top_above_the_minimum_after_it_eV": {"our DFT code": 1.288, "VASP": 1.292, "difference": "0.004 eV, 0.3% of their mean size"}, "run_times": ["r²SCAN+rVV10 single point on a slab in our DFT code, with a search for lower electronic states, 3 runs (78 atoms): 333 to 598 s each on 16 vCPUs (Intel Xeon)."]}